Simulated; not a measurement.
{"formula": "Ce2AgO2Se2", "space_group": "P-4m2", "property": "band gap", "method": {"name": "HSE06, without phonons or spin–orbit coupling", "program": "dft", "known_error": "In our tests HSE06 and r²SCAN disagreed on which magnets are half-metals, as on Co₂MnSi and Co₂FeSi, and we have no test of one spin's gap against measurement."}, "notes": ["HSE06 exaggerates a metal's splitting of the spins, and can make a half-metal of one that really has no such gap, or no moments.", "The calculation keeps the crystal's symmetry, so it could miss a gap that needs orbitals or charges to order, or atoms to pair.", "The remaining notes are on the crystal's structure and ground state.", "r²SCAN leaves the 4f electron of trivalent Ce at the Fermi level, which can make an insulator a metal. A partly filled 4f shell has several states in r²SCAN, and a calculation can end in one that is up to 0.1 eV per atom above the lowest.", "r²SCAN can give a metal moments that are too large, or that the real one lacks, and can choose the wrong order."], "caution": "Some of these results are doubtful; see the notes after them.", "values": {"band_gap_eV": 0.0, "gap_of_one_spin_eV": 2.31, "sizes_of_the_largest_moments_within_atomic_spheres_μB": {"Ce": 0.63}}, "structure": {"cell": {"a": 3.924, "c": 9.109}, "sites": [["Ag", "1a", 0, 0, 0], ["Ce", "2g", 0, 0.5, 0.361], ["O", "1c", 0.5, 0.5, 0.5], ["O", "1d", 0, 0, 0.5], ["Se", "2g", 0, 0.5, 0.8023]], "relaxed_in": "r²SCAN", "starting_structure": "a guess, made by putting other elements into another crystal's structure, and relaxing or resizing it with learned potentials"}, "ground_state": {"method": "r²SCAN", "program": "dft", "energy_above_hull_meV_per_atom": 0, "band_gap_eV": 0.0, "magnetic_order": "ferromagnetic", "kind_of_order_is_decided_in_this_method": false}, "notes_on_the_results": {"notes": ["The bands touch, cross or nearly do, so any gap is under 0.05 eV.", "The band edges aren't followed once the gap has closed, so how far the bands overlap or have crossed is unknown.", "It is a half-metal in HSE06: the minority spin has a gap of 2.31 eV, with the Fermi level about 0.2 eV above the gap's lower edge.", "HSE06's state is the lower of two that were found with the d or f orbitals filled differently, by 3 meV per atom.", "In r²SCAN it is a half-metal too.", "The remaining notes are on the crystal's structure and ground state.", "The magnetic order is undecided, since an order that lay near or below parallel spins in rougher runs has no final run on this structure.", "A distortion to a lower symmetry shifts atoms by up to 0.02 Å, which is averaged out in the structure that is given."]}, "run_times": {"this_property": ["HSE06 single point with band energies, 2 runs (7 atoms, 147 k-points, bands at 14 k-points, spin-polarised): 9.1 to 51 min each on 16 vCPUs.", "PBEsol+U single point, 3 runs (7 atoms, 18 k-points, spin-polarised): 19 s to 2.3 min each on 4 vCPUs (Intel Xeon), summing to 3.6 min.", "PBEsol+U search for the lowest filling of the orbitals (7 atoms, 18 k-points, spin-polarised, light settings): 58 s on 4 vCPUs (Intel Xeon).", "Together these used 16 vCPU-hours."]}}